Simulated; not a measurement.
{"material": "P-6m2 TaN(10-10) on I-42d AgGaS₂(101)", "family": "metals on semiconductors and insulators", "design": {"substrate": "AgGaS2", "film": "TaN P-6m2", "fit": 1}, "method": "One abrupt interface between two stoichiometric slabs in vacuum, at 0 K, with the film strained to the substrate. Indices are on the axes of each space group's standard setting. Each crystal was relaxed beforehand in r²SCAN+rVV10 in VASP. The learned potential PET-MAD ranked its faces and endings, and with D3 chose the arrangement, and but for magnetic metals and some other magnets set the film's thinning and inner displacements and each slab's far face, which DFT holds as they are. r²SCAN+rVV10 in our DFT code (PAW, 480 eV, dipole correction) relaxed up to 6 Å on each side of the interface, and the same atoms of each slab alone, for up to three pairs of endings. The values are those of the pair with the highest work of separation less the cost of its two cuts, which is the potential's less what the bare slabs gain in DFT. Band edges are those of the unstrained bulk crystals in HSE06, plus any spin–orbit shift from r²SCAN in VASP, lined up by the atoms' potentials in each slab's middle, and followed to the interface along any field there.", "check_against_measurements": {"summary": "The barriers were compared with published measurements on 249 pairs, whatever face was measured and with a pair's two barriers related by its measured gap, and were 0.45 eV off for electrons and 0.53 for holes (root mean square), with the largest misses on wide gaps. Their differences between two substrates under one metal beat predicting none, though for electrons only narrowly without the gaps of over 5 eV, but those between two metals on one substrate didn't: they were 0.44 eV off against 0.38, though 70% of those measured at 0.2 eV or more had the right sign. The works were compared with those of 62 pairs, mostly from liquid drops on ceramics or glass and then raised by 28% (the median by which the solid metals' calculated surface energies exceed their liquids' measured surface tensions), and were 0.76 J/m² too high on average, most of all on nitrides, SiC and diamond, and their differences were worse than predicting none (1.04 against 0.54 J/m²). The dipole is unchecked. Where two metals' barriers were calculated to differ by 0.65 eV or more, the measured difference was typically a third of that, so a ranking of metals is the calculation's, and may not hold in real contacts. The 25 electron barriers that were calculated at 0.6 eV or less, with 1.5 eV or more for holes, were 0.5 eV too low on average. About a fifth of the library was added after this comparison: most of its magnets, ordered alloys and semimetals, every crystal of over 24 atoms, and those with Pr, Nd or a noble gas. Eleven electron barriers with those metals, seven of them Cr's, were then 0.77 eV off, or 0.43 without Cr on BN, which was 2.2 eV too low. Three more were stopped unfinished.", "properties": {"electron barrier": {"bar": "missed, with an error in a change of substrate of 0.63 eV, against a bar of 0.40 and 1.31 for predicting no change", "least_change_taken_as_resolved": "0.65 eV"}, "hole barrier": {"bar": "missed, with an error in a change of substrate of 0.80 eV, against a bar of 0.40 and 1.71 for predicting no change", "least_change_taken_as_resolved": "0.8 eV"}}, "failed": {"a barrier's change between two metals on one substrate": "an error of 0.44 eV, against a bar of 0.40 and 0.38 for predicting no change", "work of separation": "an error in a change of 1.04 J/m², against a bar of 0.45 and 0.54 for predicting no change"}}, "known_limit": "Against measurements of liquid metals on crystals with a gap, this method's works of separation did worse than predicting no change. They are those of ideal, clean faces, and can be many times the measured ones, above all on diamond, SiC and nitrides. Our DFT code often warns that a k-mesh, which is shifted off Γ, lacks the crystal's symmetry. For 107 bulk crystals with that warning, the HSE06 gaps were within 0.1 eV of VASP's. Its effect on the slabs is untested.", "warnings": ["Nothing tests how far the two crystals would react in time, or whether this interface could be grown. Other faces, endings or oxygen contents can give very different values."], "caution": "Some of these results are doubtful; see the notes after them.", "substrate": {"formula": "AgGaS2", "space_group": "I-42d", "lattice_lengths_A": [5.735, 5.735, 10.313], "face": "(101)", "cells_in_the_ending": 1, "outer_planes_before_relaxing": "S, Ga at 0.4 Å, S at 1.1 Å, Ga at 1.7 Å", "on_the_relaxed_bare_face": "each element's outermost atom lies at a depth of 0.0 Å for S, 1.0 Å for Ga and 2.8 Å for Ag", "hse06_gap_eV": 2.27, "r2scan_rvv10_gap_without_spin_orbit_coupling_eV": 1.56, "spin_orbit_coupling_included": true, "bare_ionisation_energy_eV": 6.57, "bare_electron_affinity_eV": 4.29}, "film": {"formula": "TaN", "space_group": "P-6m2", "lattice_lengths_A": [2.931, 2.931, 2.881], "face": "(10-10)", "cells_in_the_ending": 1, "outer_planes_before_relaxing": "N, Ta at 0.8 Å, N at 2.5 Å", "on_the_relaxed_bare_face": "each element's outermost atom lies at a depth of 0.0 Å for N and 0.6 Å for Ta", "note": "The lattice lengths are the unstrained crystal's, and the bare levels the strained film's.", "bare_work_function_eV": 5.42}, "fit": "4 cells of TaN(10-10) on 1 of AgGaS₂(101), with [0001] along [010], in 33.8 Å² and 80 atoms; the film is strained by +0.7% and −0.5% in the plane and +0.0% along its normal", "values": {"electron_barrier_eV": 1.78, "hole_barrier_eV": 0.5, "work_of_separation_J_per_m2": 0.74, "shortest_distance_across_A": 2.04, "interface_dipole_eV": -0.65}, "standard_errors": {"electron_barrier_eV": 0.2, "hole_barrier_eV": 0.2, "interface_dipole_eV": 0.2}, "definitions": {"electron_barrier_eV": "The substrate's conduction edge less the Fermi level.", "hole_barrier_eV": "The Fermi level less the substrate's valence edge.", "work_of_separation_J_per_m2": "The energy to part the interface into two relaxed slabs, with the film still strained.", "shortest_distance_across_A": "The shortest distance between an atom of the substrate and one of the film.", "interface_dipole_eV": "How far joining raises the film's levels against the substrate's, from where a common vacuum level puts them.", "standard_errors": "Rough allowances for tied endings, a field in a slab, charge in r²SCAN's bands or a semimetal's gap on the k-mesh. They aren't statistical, and leave out the method's own error."}, "search": ["the learned potential PET-MAD, with D3's dispersion, relaxed 32 placings of 2 pairs of endings, and has a work of separation of 0.74 J/m² for this one", "AgGaS₂ ends, before relaxing and in one cell of its face, in S, Ga at 0.4 Å, S at 1.1 Å, Ga at 1.7 Å", "TaN ends, before relaxing and in one cell of its face, in N, Ta at 0.8 Å, N at 2.5 Å"], "other_endings": ["in the same DFT with AgGaS₂ ending in Ag, S at 0.6 Å, Ag at 1.3 Å, S at 2.1 Å, which ranks 0.11 J/m² behind: electron barrier 1.60 eV, hole barrier 0.67 eV, dipole −0.13 eV and work of separation 0.62 J/m², with a bare ionisation energy of 6.22 eV for AgGaS₂ and N–Ag nearest across (its joined cell's furthest atom, of Ag, moved 0.63 Å)"], "bonding": "shortest distance across 2.04 Å (N–Ga, the film's atom first); contacts within 1.17 times their covalent radii and 0.7 Å of both atoms' shortest: N–Ga 3.0 per nm² at 2.04 Å, Ta–S 3.0 per nm² at 2.62 Å", "structure": {"cell_A": [[5.735, 0.0, 0.0], [2.867, 5.9, 0.0], [0.0, 0.0, 50.4]], "symbols": "Ag S Ag S Ga S Ga S Ag S Ag S Ga S Ga S Ag S Ag S Ga S Ga S Ag S Ag S Ga S Ga S Ag S Ag S Ga S Ga S Ta N Ta N Ta N Ta N Ta N Ta N Ta N Ta N Ta N Ta N Ta N Ta N Ta N Ta N Ta N Ta N Ta N Ta N Ta N Ta N", "substrate_atoms": 40, "positions_from_the_learned_potential_A": [[2.69, 4.28, 7.48], [6.6, 5.69, 7.02], [5.45, 1.11, 8.26], [4.42, 3.37, 8.79], [5.82, 5.21, 9.05], [1.68, 1.09, 9.78], [2.86, 2.94, 10.43], [7.16, 4.65, 10.85], [5.75, 0.66, 11.66], [4.08, 2.48, 12.3], [5.73, 4.3, 12.93], [1.43, 0.33, 13.74], [2.87, 2.05, 14.18], [7.39, 3.87, 14.8], [2.87, 5.69, 15.43], [4.3, 1.51, 15.87], [5.73, 3.44, 16.68], [4.08, 5.26, 17.31], [2.87, 1.19, 17.94], [7.17, 3.12, 18.75], [2.87, 4.83, 19.19], [4.52, 0.76, 19.82], [5.73, 2.58, 20.44], [4.3, 4.3, 20.88], [2.87, 0.33, 21.7], [1.22, 2.15, 22.32], [2.87, 3.97, 22.95], [4.3, 0.0, 23.77], [5.73, 1.72, 24.2], [4.52, 3.54, 24.83], [5.73, 5.37, 25.46], [1.47, 1.21, 25.88], [2.94, 3.12, 26.83], [6.94, 4.92, 27.31], [5.92, 0.65, 27.98], [4.46, 2.59, 28.8], [5.71, 4.45, 29.19], [1.69, 0.34, 29.96], [2.94, 2.16, 30.43], [7.48, 4.05, 30.48], [7.37, 3.71, 43.38], [5.94, 5.18, 42.55], [7.38, 5.18, 40.87], [3.07, 0.76, 40.02], [7.37, 3.71, 38.34], [5.94, 5.18, 37.49], [7.38, 5.17, 35.79], [3.07, 0.76, 34.96], [4.54, 0.74, 33.24], [5.93, 5.19, 32.64], [4.51, 3.71, 43.38], [3.07, 5.18, 42.55], [4.51, 5.18, 40.87], [5.94, 0.76, 40.02], [4.51, 3.71, 38.34], [3.07, 5.18, 37.49], [4.51, 5.18, 35.8], [5.94, 0.76, 34.99], [1.63, 0.73, 33.18], [3.1, 5.2, 32.67], [4.51, 0.76, 43.38], [3.07, 2.23, 42.55], [4.51, 2.23, 40.87], [3.07, 3.71, 40.02], [4.51, 0.76, 38.34], [3.07, 2.23, 37.49], [4.51, 2.23, 35.8], [3.07, 3.69, 34.95], [4.53, 3.72, 33.25], [3.13, 2.2, 32.42], [1.64, 0.76, 43.38], [5.94, 2.23, 42.55], [1.64, 2.23, 40.87], [5.94, 3.71, 40.02], [1.64, 0.76, 38.34], [5.94, 2.23, 37.49], [1.64, 2.23, 35.78], [5.94, 3.7, 34.97], [7.36, 3.73, 33.09], [5.92, 2.21, 32.6]], "relaxed_positions_A": [[2.69, 4.28, 7.48], [6.6, 5.69, 7.02], [5.45, 1.11, 8.26], [4.42, 3.37, 8.79], [5.82, 5.21, 9.05], [1.68, 1.09, 9.78], [2.86, 2.94, 10.43], [7.16, 4.65, 10.85], [5.75, 0.66, 11.66], [4.08, 2.48, 12.3], [5.73, 4.3, 12.93], [1.43, 0.33, 13.74], [2.87, 2.05, 14.18], [7.39, 3.87, 14.8], [2.87, 5.69, 15.43], [4.3, 1.51, 15.87], [5.73, 3.44, 16.68], [4.08, 5.26, 17.31], [2.87, 1.19, 17.94], [7.17, 3.12, 18.75], [2.87, 4.83, 19.19], [4.52, 0.76, 19.82], [5.73, 2.58, 20.44], [4.3, 4.3, 20.88], [2.87, 0.33, 21.7], [1.22, 2.15, 22.32], [2.87, 3.97, 22.95], [4.3, 0.0, 23.77], [5.73, 1.72, 24.2], [4.52, 3.54, 24.83], [5.73, 5.37, 25.46], [1.47, 1.21, 25.88], [2.96, 3.13, 26.83], [6.93, 4.91, 27.31], [5.92, 0.64, 27.96], [4.48, 2.59, 28.81], [5.71, 4.46, 29.2], [1.67, 0.34, 30.0], [2.92, 2.17, 30.4], [7.5, 4.08, 30.5], [7.38, 3.7, 43.39], [5.94, 5.18, 42.56], [7.38, 5.18, 40.88], [3.07, 0.75, 40.03], [7.38, 3.7, 38.35], [5.94, 5.18, 37.5], [7.38, 5.17, 35.8], [3.08, 0.76, 34.96], [4.54, 0.74, 33.25], [5.92, 5.18, 32.69], [4.51, 3.7, 43.39], [3.08, 5.18, 42.56], [4.51, 5.18, 40.88], [5.94, 0.75, 40.03], [4.51, 3.7, 38.35], [3.08, 5.18, 37.5], [4.51, 5.18, 35.81], [5.95, 0.76, 34.99], [1.63, 0.74, 33.19], [3.1, 5.21, 32.72], [4.51, 0.75, 43.39], [3.08, 2.23, 42.56], [4.51, 2.23, 40.88], [3.07, 3.7, 40.03], [4.51, 0.75, 38.35], [3.08, 2.23, 37.5], [4.51, 2.23, 35.81], [3.08, 3.68, 34.95], [4.53, 3.71, 33.26], [3.13, 2.2, 32.43], [1.64, 0.75, 43.39], [5.94, 2.23, 42.56], [1.65, 2.23, 40.88], [5.94, 3.7, 40.03], [1.64, 0.75, 38.35], [5.94, 2.23, 37.5], [1.64, 2.23, 35.8], [5.94, 3.7, 34.98], [7.35, 3.72, 33.09], [5.91, 2.21, 32.63]], "largest_force_eV_per_A": 0.019}, "notes_on_the_results": {"warnings": ["The Fermi level has reached r²SCAN's own valence band, whose carriers hold it back, so the barriers are less sure. The edges are read just behind the relaxed atoms."]}, "run_times": ["structure search with the learned potential PET-MAD and D3 (80 atoms): 112 s on 16 vCPUs (AMD EPYC).", "r²SCAN+rVV10 potentials and edges of a bulk crystal in our DFT code (8 atoms): 6 s on 16 vCPUs (AMD EPYC).", "HSE06 band edges of a bulk crystal in our DFT code (8 atoms): 11 s on 16 vCPUs (AMD EPYC).", "r²SCAN+rVV10 relaxation of a slab in our DFT code, 5 runs (40 to 80 atoms): 55 to 335 s each on 16 vCPUs (Intel Xeon).", "r²SCAN+rVV10 single point of a slab in our DFT code, 5 runs (40 to 80 atoms): 66 to 355 s each on 16 vCPUs (Intel Xeon)."]}